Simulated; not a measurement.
{"formula": "Gd7O12", "space_group": "R-3", "property": "plasma frequency and Fermi velocity", "method": {"name": "r²SCAN", "program": "The DFT code and BoltzTraP2 26.3.1", "known_error": "In our tests on 28 metals, its plasma frequencies missed the measured ones by 13% in the median and were mostly too high, most of all in the magnets Fe and FeSn, at 1.7 and 2.6 times the measured."}, "notes": ["BoltzTraP2 interpolated the bands from 376 irreducible k-points. The sums over the Fermi surface are at 300 K, without spin–orbit coupling. The plasma frequency is Drude's, unscreened. All electrons are taken to have one mean free path λ, which isn't calculated. Correlations that make electrons heavier are left out.", "These are the figures of the magnetic order that is given, and can change much with that order.", "The remaining notes are on the crystal's structure and ground state.", "Without a U, r²SCAN can turn an insulating oxide or halide with moments into a metal.", "r²SCAN can choose the wrong magnetic order in a metal."], "structure": {"cell": {"a": 10.128, "c": 9.418}, "sites": [["Gd", "3a", 0, 0, 0], ["Gd", "18f", 0.0475, 0.2581, 0.6507], ["O", "18f", 0.0373, 0.2206, 0.3987], ["O", "18f", 0.0457, 0.2161, 0.8921]], "relaxed_in": "r²SCAN", "starting_structure": "a guess, made by putting other elements into another crystal's structure, and relaxing or resizing it with learned potentials"}, "values": {"plasma_frequency_eV": 1.06, "rms_fermi_velocity_1e5_m_per_s": 1.09, "resistivity_times_mean_free_path_1e-16_ohm_m2": 51.3, "lowest_plasma_frequency_eV": 1.06, "highest_plasma_frequency_eV": 1.06, "resistivity_times_mean_free_path_along_best_axis_1e-16_ohm_m2": 50.8, "resistivity_times_mean_free_path_along_worst_axis_1e-16_ohm_m2": 52.3, "spin_polarisation_of_current_percent": 100}, "ground_state": {"method": "r²SCAN", "program": "dft", "energy_above_hull_meV_per_atom": 99, "magnetic_order": "ferromagnetic"}, "notes_on_the_results": {"notes": ["The plasma frequency is 1.06 eV in the ab plane and 1.06 along c, with a root mean square of 1.06.", "The resistivity times λ is 50.8 × 10⁻¹⁶ Ω m² in the ab plane and 52.3 along c, with a harmonic mean of 51.3.", "The mean plasma frequency is 1.06 eV for the majority spin and 0.00 eV for the minority spin, which add in squares. In these sums the two spins have 0.53 and 0.00 states per eV and atom. With one relaxation time, the current's spin polarisation is 100%, in favour of the majority spin."]}, "run_times": {"this_property": ["r²SCAN single point with band energies, 8 runs (19 atoms, 325 k-points, spin-polarised): from 34 s (bands at 50 k-points) to 51 s (bands at 160 k-points) on 16 vCPUs (AMD EPYC), summing to 5.7 min.", "BoltzTraP2, band interpolation and Boltzmann transport, 3 runs (19 atoms): from 3 s (10 bands, 156 irreducible k-points) to 4 s (10 bands, 376 irreducible k-points) on 4 vCPUs (Intel Xeon), summing to 11 s.", "Together these used 91 vCPU-minutes."]}}